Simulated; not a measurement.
{"subject": "Segregation of Zn to the Σ13 (31-40)[0001] symmetric tilt boundary of Ru (hcp)", "series": ["Guests at the Σ13 (31-40)[0001] symmetric tilt boundary of Ru (hcp), in which the guest changes", "Zn at the grain boundaries of Ru (hcp), in which the boundary changes", "Zn at the Σ13 (31-40)[0001] symmetric tilt boundary of hcp metals, in which the host changes"], "method": "Plane-wave PAW r²SCAN, at a cutoff of 450 eV, with no spin–orbit coupling, zero-point energy or entropy. The periodic cell has 144 sites and one guest for every 0.83 nm² of the boundary, 8.5 Å from its images. Its size is fixed, and its second boundary, whose atoms are held, is 12.0 Å away. The learned potential PET-MAD proposed forms at the boundary from 26 starts. r²SCAN relaxed 6 of those forms, mostly the likeliest to be lowest. The perfect crystal, in a cell of 96 sites, was searched likewise. The starts had the guest both on sites and in holes, and an atom that it replaces goes to the perfect crystal. A guest beside a vacancy wasn't tried, and a large one may lie lower there. Relaxations ran to 0.015 eV/Å, looser than the program's default, on 5 k-points with a Gaussian smearing of 0.25 eV. Each energy is a single point on 30 k-points, at a smearing of 0.15 eV, with a search for lower electronic states, extrapolated to no smearing. In those the program solves a few k-points and interpolates to the rest, which isn't its default, and the search's trials take a coarser mesh. The other cells' meshes are about as dense. The other methods are such single points on r²SCAN's lowest structures, scaled to their own volume of Ru: PBEsol (360 eV, lengths × 0.9954) and RPBE (360 eV, lengths × 1.0116). Neighbours are an element's atoms up to 1.25 times as far as its nearest. A segregation energy is a form's energy less that of the guest's lowest form in the perfect crystal, so a negative one means that the boundary binds it. Whether the guest would dissolve or precipitate isn't tested.", "known_errors": "In our tests on 14 cases in metals, twice the area moved the lowest segregation energy by 0.04 eV on average (6% of the mean size, and at most 0.20 eV), and the change in the work of separation by 0.05 eV on average (5% of the mean size, and at most 0.39 eV). Harder searches on other potentials found a form over 0.05 eV lower, in the bulk or at the boundary, in none of 40 random cases, and on the faces in 1 of 40.", "lab_check": "This sort missed its lab check, of segregation energies in metals. Differences between guests' enthalpies in one metal were off by 0.43 eV, or 139% of their measured size. The median of three of our higher-energy boundaries stood for a polycrystal. Ours is the lowest site's energy at 0 K, while a measurement is made hot, and averages over many sites.", "clean_boundary": {"method": "r²SCAN", "crystal": "hcp", "sigma": 13, "disorientation_deg": 27.8, "work_of_separation_J_m2": 5.06, "roomiest_hole_radius_A": 1.99, "roomiest_hole_radius_in_the_bulk_A": 1.89, "repeat_in_coincidence_cells": 1, "found_by": "A search of 13,219 trials on interatomic potentials, ranked by the learned PET-MAD, varied the grains' slide, the boundary's number of atoms and its repeat, at the crystal's composition. r²SCAN relaxed the lowest candidates, and this is the lowest of those that ended soundly, or the simplest that ties with it."}, "in_the_perfect_crystal": [{"form": "in place of Ru", "r²SCAN": {"site_without_the_guest": {"neighbours": "12 Ru at a mean 2.67 Å", "Voronoi_volume_A3": 13.5}, "guest_to_neighbours_A": {"Ru": [2.67, 2.67, 2.67, 2.67, 2.67, 2.67, 2.72, 2.72, 2.72, 2.72, 2.72, 2.72]}, "guest_Voronoi_volume_A3": 13.8, "largest_move_of_the_host_A": 0.03, "guest_Bader_charge_e": 0.32}}], "at_the_boundary": [{"form": "in place of Ru, 0.6 Å from the plane", "such_places_per_nm2": 4.81, "r²SCAN": {"site_without_the_guest": {"neighbours": "9 Ru at a mean 2.60 Å", "Voronoi_volume_A3": 13.9}, "guest_to_neighbours_A": {"Ru": [2.43, 2.51, 2.56, 2.58, 2.58, 2.59, 2.62, 2.62, 2.71]}, "guest_Voronoi_volume_A3": 13.9, "largest_move_of_the_host_A": 0.15, "guest_Bader_charge_e": 0.24}}, {"form": "in place of Ru, 1.0 Å from the plane (the roomiest site)", "such_places_per_nm2": 4.81, "r²SCAN": {"site_without_the_guest": {"neighbours": "13 Ru at a mean 2.85 Å", "Voronoi_volume_A3": 15.9}, "guest_to_neighbours_A": {"Ru": [2.66, 2.71, 2.78, 2.78, 2.79, 2.79, 2.84, 2.85, 2.86, 3.03, 3.05, 3.07, 3.07]}, "guest_Voronoi_volume_A3": 16.2, "largest_move_of_the_host_A": 0.06, "guest_Bader_charge_e": 0.37}}, {"form": "in place of Ru, 0.9 Å from the plane", "such_places_per_nm2": 4.81, "r²SCAN": {"site_without_the_guest": {"neighbours": "11 Ru at a mean 2.75 Å", "Voronoi_volume_A3": 14.9}, "guest_to_neighbours_A": {"Ru": [2.51, 2.62, 2.62, 2.74, 2.75, 2.75, 2.8, 2.84, 2.84, 2.92, 3.0, 3.01]}, "guest_Voronoi_volume_A3": 15.0, "largest_move_of_the_host_A": 0.08, "guest_Bader_charge_e": 0.3}}, {"form": "in place of Ru, 1.8 Å from the plane (the tightest site)", "such_places_per_nm2": 4.81, "r²SCAN": {"site_without_the_guest": {"neighbours": "11 Ru at a mean 2.64 Å", "Voronoi_volume_A3": 13.3}, "guest_to_neighbours_A": {"Ru": [2.42, 2.54, 2.57, 2.59, 2.59, 2.65, 2.76, 2.76, 2.78, 2.78, 2.84]}, "guest_Voronoi_volume_A3": 13.6, "largest_move_of_the_host_A": 0.09, "guest_Bader_charge_e": 0.29}}, {"form": "in place of Ru, 2.2 Å from the plane", "such_places_per_nm2": 4.81, "r²SCAN": {"site_without_the_guest": {"neighbours": "12 Ru at a mean 2.73 Å", "Voronoi_volume_A3": 14.2}, "guest_to_neighbours_A": {"Ru": [2.54, 2.62, 2.66, 2.66, 2.71, 2.71, 2.8, 2.82, 2.82, 2.87, 2.91, 3.07]}, "guest_Voronoi_volume_A3": 14.9, "largest_move_of_the_host_A": 0.21, "guest_Bader_charge_e": 0.32}}, {"form": "in place of Ru, 2.5 Å from the plane", "such_places_per_nm2": 4.81, "r²SCAN": {"site_without_the_guest": {"neighbours": "11 Ru at a mean 2.68 Å", "Voronoi_volume_A3": 14.3}, "guest_to_neighbours_A": {"Ru": [2.58, 2.66, 2.66, 2.66, 2.71, 2.71, 2.75, 2.75, 2.78, 2.79, 2.8]}, "guest_Voronoi_volume_A3": 14.8, "largest_move_of_the_host_A": 0.08}}], "cohesion": {"method": "The cell is parted at the weakest cut that was found for the clean boundary (others may be as weak) by 13 Å of vacuum, with a dipole correction, and relaxed. The change in the work of separation is the guest's energy on the faces less that in its lowest form at the boundary (Rice and Wang's measure), so a positive one strengthens it and a negative one embrittles it. This is ideal brittle parting, with no plasticity, and it matters only as far as the guest gathers there. r²SCAN relaxed 3 of the potential's forms on the faces.", "lab_check": "This sort passed its lab check, of the sign of a guest's effect on cohesion in metals. Most of those measurements are loose, and the size of the change is unchecked.", "doubts": ["Some of these results are doubtful; see the notes after them."], "with_the_guest_in_its_lowest_form_on_or_just_under_either_face": {"form": "added, 0.6 Å beyond the outermost plane of a face", "r²SCAN": {"guest_to_neighbours_A": {"Ru": [2.63, 2.63, 2.65, 2.65, 2.69, 2.73, 2.75]}, "largest_move_of_the_host_A": 0.07, "guest_Bader_charge_e": 0.18, "change_in_work_function_eV": 0.12, "segregation_energy_eV": -1.94}, "change_in_work_of_separation_eV_per_guest": {"r²SCAN": -1.18, "PBEsol": -1.28, "RPBE": -1.2}, "at_this_coverage": {"r²SCAN": {"J_m2": -0.23, "percent_of_the_clean_work": -4.5}}, "agreement": "The methods agree on the sign. In r²SCAN, PBEsol and RPBE it lowers the work of separation of the boundary. They span 0.10 eV, or 8% of the largest."}, "with_the_guest_left_where_that_cut_finds_it": {"form": "in place of Ru, in the outermost plane of a face", "r²SCAN": {"site_without_the_guest": {"neighbours": "5 Ru at a mean 2.56 Å"}, "guest_to_neighbours_A": {"Ru": [2.62, 2.62, 2.62, 2.62, 2.63]}, "largest_move_of_the_host_A": 0.1, "guest_Bader_charge_e": 0.2, "change_in_work_function_eV": 0.03, "segregation_energy_eV": -1.72}, "change_in_work_of_separation_eV_per_guest": {"r²SCAN": -0.96, "PBEsol": -1.0, "RPBE": -0.95}, "at_this_coverage": {"r²SCAN": {"J_m2": -0.19, "percent_of_the_clean_work": -3.7}}, "agreement": "The methods agree on the sign. In r²SCAN, PBEsol and RPBE it lowers the work of this parting, which isn't the easiest. They span 0.05 eV, or 5% of the largest."}, "notes_on_the_results": {"doubts": ["In r²SCAN and RPBE, on the faces, the cell without the guest is magnetic, which may be an artefact."]}}, "structure": {"about": "The lowest form at the boundary, relaxed in r²SCAN, in Å, from the guest outwards. The boundary is normal to z.", "cell": [[8.525, 0.0, 0.0], [4.262, 9.75, 0.0], [0.0, 0.0, 23.99]], "atoms": "Zn 0.00 0.00 0.00; Ru 0.00 0.51 2.37; Ru 0.00 0.78 -2.39; Ru 0.00 -1.97 -1.63; Ru -2.17 -0.41 -1.32; Ru 2.17 -0.41 -1.32; Ru 0.00 2.59 -0.10; Ru -2.17 -0.72 1.28; Ru 2.17 -0.73 1.27; Ru 0.00 -2.24 1.52; Ru -2.15 1.95 1.62; Ru 2.15 1.95 1.63; Ru -2.11 2.22 -1.81; Ru 2.12 2.22 -1.81; Ru 2.15 -3.02 -0.33; Ru -2.15 -3.02 -0.33; Ru 0.00 3.05 2.83; Ru 4.26 0.19 0.04; Ru 0.00 -1.13 -4.21; Ru 2.13 0.07 3.84; Ru -2.13 0.07 3.84; Ru 0.00 -1.43 4.16; Ru 2.14 -2.27 -3.13; Ru -2.14 -2.27 -3.13; Ru 0.00 3.35 -2.92; Ru -2.13 0.37 -3.89; Ru 2.13 0.37 -3.89; Ru -2.13 -2.59 3.12; Ru 2.13 -2.59 3.12; Ru 2.12 4.10 -0.03; Ru -2.12 4.10 -0.03; Ru 0.00 -4.50 -1.19; Ru 0.00 -4.67 1.19; Ru 4.26 0.46 2.44; Ru -4.26 -1.91 -1.60; Ru 4.26 0.79 -2.42; Ru 4.26 2.64 -0.19; Ru -4.26 -2.20 1.51; Ru 0.00 1.18 4.91; Ru 0.00 1.49 -4.96; Ru 0.00 -3.73 -3.68; Ru 0.00 -4.03 3.66; Ru 2.13 2.67 4.37; Ru -2.13 2.67 4.37; Ru -2.13 4.56 2.59; Ru 2.13 4.56 2.59; Ru 2.13 2.97 -4.44; Ru -2.13 2.97 -4.44; Ru 2.13 4.87 -2.60; Ru -2.13 4.87 -2.60; Ru 4.26 3.05 2.85; Ru -4.26 -1.13 -4.23; Ru -4.26 -1.43 4.20; Ru 4.26 3.36 -2.93; Ru 2.13 -1.52 -5.74; Ru -2.13 -1.52 -5.74; Ru -4.26 -4.51 -1.19; Ru 2.12 -1.84 5.69; Ru -2.13 -1.84 5.69; Ru -4.26 -4.64 1.19; Ru 4.26 1.19 4.94; Ru 0.00 3.79 5.49; Ru 4.26 1.50 -4.99; Ru -4.26 -3.74 -3.69; Ru 2.13 0.79 6.43; Ru -2.13 0.79 6.43; Ru 0.00 -0.72 6.80; Ru 0.00 -0.39 -6.83; Ru 0.00 4.10 -5.54; Ru -4.26 -4.03 3.68; Ru 2.13 1.11 -6.50; Ru -2.13 1.11 -6.50; Ru -2.13 -4.13 -5.18; Ru 2.13 -4.13 -5.18; Ru 0.00 -3.00 -6.29; Ru 0.00 -3.33 6.25; Ru 2.13 -4.45 5.16; Ru -2.13 -4.45 5.16; Ru 0.00 1.91 7.54; Ru 4.26 3.79 5.49; Ru 0.00 2.25 -7.61; Ru -4.26 -0.72 6.80; Ru -4.26 -0.39 -6.83; Ru 2.13 3.40 7.00; Ru -2.13 3.40 7.00; Ru 4.26 4.11 -5.54; Ru -4.26 -3.00 -6.28; Ru 2.13 3.71 -7.04; Ru -2.13 3.71 -7.04; Ru -4.26 -3.33 6.25; Ru 2.13 -0.80 -8.33; Ru -2.13 -0.80 -8.33; Ru 2.13 -1.13 8.30; Ru -2.13 -1.13 8.30; Ru 2.13 -3.39 -7.78; Ru -2.13 -3.39 -7.78; Ru 2.13 -3.73 7.76; Ru -2.13 -3.73 7.76; Ru 4.26 1.91 7.54; Ru 4.26 2.25 -7.61; Ru 0.00 -2.24 -8.88; Ru 0.00 -2.60 8.88; Ru 0.00 4.52 8.09; Ru 0.00 0.00 9.38; Ru 2.13 1.50 9.04; Ru -2.13 1.50 9.04; Ru 0.00 0.38 -9.41; Ru 0.00 4.85 -8.12; Ru 2.13 1.89 -9.14; Ru -2.13 1.89 -9.14; Ru -4.26 -2.24 -8.88; Ru -4.26 -2.60 8.88; Ru 4.26 4.52 8.09; Ru 4.26 0.00 9.38; Ru 4.26 0.38 -9.41; Ru 4.26 4.85 -8.13; Ru 0.00 2.65 10.14; Ru 2.13 4.10 9.58; Ru -2.13 4.10 9.58; Ru 2.13 4.48 -9.54; Ru -2.13 4.48 -9.54; Ru 0.00 3.01 -10.38; Ru 2.13 -0.17 -10.80; Ru -2.13 -0.17 -10.80; Ru 2.13 -0.40 10.80; Ru -2.13 -0.40 10.80; Ru 2.13 -2.61 -10.50; Ru -2.13 -2.61 -10.50; Ru 2.13 -2.98 10.41; Ru -2.13 -2.98 10.41; Ru 4.26 2.65 10.14; Ru 0.00 -4.10 -10.70; Ru 0.00 -4.50 10.66; Ru 4.26 3.01 -10.38; Ru 0.00 -1.86 11.64; Ru 0.00 0.78 11.95; Ru 2.13 2.26 11.75; Ru -2.13 2.26 11.75; Ru -4.26 -4.10 -10.70; Ru -4.26 -4.50 10.66; Ru -4.26 -1.86 11.64; Ru 4.26 0.78 11.95; Ru 2.13 4.70 -11.93; Ru -2.13 4.70 -11.93"}, "run_times": ["relaxations with the learned potential PET-MAD, which propose the guest's sites, 3 runs (96 to 144 atoms): 119 to 134 s each on 16 vCPUs (AMD EPYC, Intel Xeon).", "r²SCAN relaxation, 11 runs (96 to 144 atoms): 79 to 844 s each on 8 vCPUs (AMD EPYC, Intel Xeon).", "r²SCAN single point, with a search for lower electronic states, in the DFT code, 2 runs (96 atoms): 659 to 870 s each on 8 vCPUs (AMD EPYC).", "PBEsol stresses of the perfect crystal, for its lattice, in the DFT code (2 atoms): 13 s on 16 vCPUs (AMD EPYC).", "PBEsol single point, with a search for lower electronic states, in the DFT code, 2 runs (96 atoms): 295 to 427 s each on 8 vCPUs (AMD EPYC).", "RPBE stresses of the perfect crystal, for its lattice, in the DFT code (2 atoms): 13 s on 16 vCPUs (AMD EPYC).", "RPBE single point, with a search for lower electronic states, in the DFT code, 2 runs (96 atoms): 255 to 439 s each on 8 vCPUs (AMD EPYC).", "r²SCAN single point, with a search for lower electronic states, in the DFT code, 7 runs (144 atoms): 943 to 4,174 s each on 16 vCPUs (Intel Xeon).", "PBEsol single point, with a search for lower electronic states, in the DFT code, 3 runs (144 to 145 atoms): 23 to 41 s each on one H100.", "PBEsol single point, with a search for lower electronic states, in the DFT code, 2 runs (144 atoms): 25 to 36 s each on one H200.", "RPBE single point, with a search for lower electronic states, in the DFT code, 3 runs (144 to 145 atoms): 28 to 90 s each on one H100.", "RPBE single point, with a search for lower electronic states, in the DFT code, 2 runs (144 atoms): 23 to 73 s each on one H200.", "r²SCAN relaxation (144 atoms): 37 s on one H200.", "r²SCAN relaxation, 4 runs (144 to 145 atoms): 30 to 44 s each on one H100.", "r²SCAN single point, with a search for lower electronic states, in the DFT code (144 atoms): 160 s on one H200.", "r²SCAN single point, with a search for lower electronic states, in the DFT code, 2 runs (144 to 145 atoms): 187 to 272 s each on one H100."]}